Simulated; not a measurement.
{"property": "ideal compressive strength", "host": "PtAl2", "host_structure": "fluorite-type", "load": "compression along [1 1 0]", "series": ["Ideal strengths of fluorite-type PtAl2", "The ideal strength of fluorite-type crystals in compression along [1 1 0]"], "definition": "The crystal is shortened along [1 1 0], which is z, with its atoms and the other five stresses relaxed. The stress and strain along z count as positive in compression. The x axis is along [0 0 1]. The ideal strength is the first peak of the true stress against the engineering strain, along a path that keeps the cell's periodicity and the symmetry that the load leaves. It is an upper bound for a crystal with no defects, and real ones usually fail far below it.", "method": "r²SCAN, PBEsol and RPBE each relaxed the crystal and followed its own path, in VASP 6.6.1 (a patched build), in a cell of 3 atoms with 2,744 k-points and Methfessel–Paxton smearing of 0.2 eV. All values are from plane waves to 600 eV and the PAW datasets Pt_sv_GW and Al. Stresses were corrected for the basis's Pulay stress. An optimiser of ours relaxed whatever the load's symmetry leaves free, until what was left should change the stress by about 1% or 0.02 GPa, though a point, even the peak, can be some 6% high where the crystal is about to give way. The highest point was then nudged, within that symmetry, and relaxed again more tightly. A fall of under 2% or 0.12 GPa isn't counted as a peak. The peak is the highest calculated point, so its strain can be off by half a step, and its stress can be about 2% low. The runs had no spin, and at the highest stress a start from parallel moments found no lower state. r²SCAN's path was tested near its highest stress, and further back if it was unstable there. The test took the phonons by finite displacements (Phonopy), at the 8 wavevectors of a supercell of 24 atoms with 216 k-points, and long waves in every direction from the elastic constants under that stress. It misses instabilities at other wavevectors, and any that has healed by that strain. Wavevectors are in the conventional cell's reciprocal vectors. There is no spin–orbit coupling, zero-point motion or temperature.", "known_errors": "Values of this sort haven't been checked against measurements. In a sample of cases, a finer k-mesh with less smearing moved most peaks by under 1%, but several metals' by up to 7%. Where a curve pauses, the mesh can also decide whether that pause counts as the first peak, and so change the value severalfold. Single points in a second code, our DFT code, on the same structures gave most peak stresses within 2%, and all over 1 GPa within 6%. A metal's first slope is less certain than its peak. ", "peak_stress_GPa": {"r2SCAN": 4.06, "PBEsol": 3.7, "RPBE": 3.44}, "agreement": "The methods span 0.62 GPa, or 17% of their mean size.", "strain_at_the_peak_percent": {"r2SCAN": 7.0, "PBEsol": 6.6, "RPBE": 6.7}, "how_the_path_ends": {"r2SCAN, PBEsol and RPBE": "The stress passes through a smooth peak."}, "earlier_instability": "In r²SCAN the path becomes unstable at about 5.3% strain and 3.72 GPa, which is 92% of its highest stress, by a soft phonon at q = (0.5, 0.5, -0.5). Beyond that the crystal would leave this path. It may fail there, or turn into a less symmetric form that carries more, which wasn't followed.", "peak_stress_over_modulus_under_this_load_r2SCAN": 0.033, "unstrained_crystal": {"space_group": "Fm-3m (225)", "conventional_cell_to_which_the_indices_refer": {"r2SCAN": {"a_ang": 5.899}, "PBEsol": {"a_ang": 5.896}, "RPBE": {"a_ang": 5.977}}, "modulus_under_this_load_from_the_elastic_constants_r2SCAN_GPa": 124, "the_same_from_a_parabola_through_the_path's_first_three_points_r2SCAN_GPa": 127, "structure_r2SCAN": {"cell_ang": [[2.949, -2.086, 2.086], [2.949, 2.086, 2.086], [0.0, 0.0, 4.171]], "atoms_ang": ["Pt 0.000 0.000 0.000", "Al 1.475 0.000 2.086", "Al 4.424 0.000 6.257"]}}, "path_r2SCAN": {"columns": ["strain_percent", "stress_GPa", "energy_meV_per_atom", "volume_change_percent", "strain_along_x_percent", "strain_along_y_percent", "the_Al–Al_bond_that_stretches_most_ang"], "rows": ["0.0 | 0.0 | 0.0 | 0.0 | 0.0 | 0.0 | 2.949", "0.8 | 0.96 | 0.4 | -0.2 | 0.4 | 0.2 | 2.979", "2.0 | 2.21 | 2.5 | -0.5 | 1.0 | 0.5 | 3.027", "4.0 | 3.38 | 8.8 | -0.9 | 2.3 | 1.0 | 3.121", "5.0 | 3.64 | 12.7 | -1.0 | 3.0 | 1.3 | 3.172", "6.0 | 3.96 | 16.9 | -1.1 | 3.7 | 1.5 | 3.224", "7.0 | 4.06 | 21.5 | -1.3 | 4.4 | 1.7 | 3.278", "7.5 | 3.96 | 23.8 | -1.3 | 4.8 | 1.8 | 3.306", "8.0 | 3.78 | 26.0 | -1.4 | 5.2 | 1.9 | 3.334"]}, "tests_of_stability_r2SCAN": {"columns": ["strain_percent", "lowest_phonon", "stiffness_of_the_softest_long_wave_GPa"], "rows": ["4.0 | 1.29 THz at q = (0.5, 0.5, -0.5) | 12.3", "5.0 | 0.62 THz at q = (0.5, 0.5, -0.5) | 11.1", "6.0 | 1.06i THz at q = (0.5, 0.5, -0.5) | 8.4"]}, "path_PBEsol_strain_percent_and_stress_GPa": "0.0 0.01; 0.8 0.93; 2.0 2.05; 4.0 3.1; 5.0 3.38; 6.0 3.63; 6.6 3.7; 7.0 3.69; 7.5 3.56; 8.0 3.4", "path_RPBE_strain_percent_and_stress_GPa": "0.0 -0.01; 0.8 0.83; 2.0 1.89; 4.0 2.85; 5.0 3.15; 6.0 3.39; 6.7 3.44; 7.0 3.44; 7.5 3.36; 8.0 3.23", "at_the_highest_stress_r2SCAN": {"space_group": "Immm (71)", "stresses_xx_yy_zz_yz_xz_xy_GPa_tension_positive": [-0.01, -0.02, -4.06, 0.0, 0.0, 0.0], "bonds_in_the_cell_with_their_lengths_unstrained_and_here_ang": ["1 Al–Al: 2.95 to 3.28", "4 Pt–Al: 2.55 to 2.56", "4 Pt–Al: 2.55 to 2.54", "5 Al–Al: 2.95 to 2.88"], "structure": {"cell_ang": [[3.079, -2.121, 1.94], [3.079, 2.121, 1.94], [0.0, 0.0, 3.879]], "atoms_ang": ["Pt 0.000 0.000 0.000", "Al 1.639 0.000 1.940", "Al 4.520 0.000 5.819"]}}, "run_times": ["r²SCAN relaxation of the crystal, in VASP (3 atoms): 270 s on 16 vCPUs (AMD EPYC).", "r²SCAN relaxations along the path, in VASP (3 atoms): 1,120 s on 16 vCPUs (Intel Xeon).", "r²SCAN single point at the peak, and a trial of moments, in VASP (3 atoms): 373 s on 16 vCPUs (AMD EPYC).", "r²SCAN phonons and stiffness of the unstrained crystal, in VASP (24 atoms): 1,418 s on 32 vCPUs (AMD EPYC).", "r²SCAN phonons and stiffness of the strained crystal, in VASP, 3 runs (24 atoms): 3,732 to 6,887 s each on 32 vCPUs (AMD EPYC).", "PBEsol relaxation of the crystal, in VASP (3 atoms): 20 s on 16 vCPUs (Intel Xeon).", "PBEsol relaxations along the path, in VASP (3 atoms): 374 s on 16 vCPUs (AMD EPYC).", "RPBE relaxation of the crystal, in VASP (3 atoms): 33 s on 16 vCPUs (AMD EPYC).", "RPBE relaxations along the path, in VASP (3 atoms): 448 s on 16 vCPUs (AMD EPYC)."]}